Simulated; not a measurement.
{"property": "segregation of a dopant, solute or vacancy to a planar fault", "host": "Al3Sc", "host_structure": "L1₂", "fault": "superlattice intrinsic stacking fault on (1 1 1), with a shift of 1/3[-1 -1 2]", "guest": "Nb on a site of Sc", "series": ["Guests on sites of Sc at the superlattice intrinsic stacking fault on (1 1 1), with a shift of 1/3[-1 -1 2] in L1₂ Al3Sc"], "definition": "A segregation energy is that of the cell with the guest at a site, less that with it at the reference, 10.6 Å from the fault's middle. A negative one means that the fault binds the guest.", "method": "r²SCAN, with plane waves and PAW, in a fixed periodic cell of 120 sites, in which the faults lie 24 Å apart and the guest 10.0 Å from its images. The learned potential PET-MAD, which knows no charge, relaxed 15 starts, with the guest or its neighbours pushed off each site. r²SCAN relaxed every atom, from each ideal site, keeping each start's symmetry. The plane waves faded out smoothly about a cutoff of 330 eV, with Gaussian smearing of 0.2 eV, and energies are taken to zero width. It was relaxed on 3×3×1 k-points, and its energy is on 7×7×2. The DFT code's search for lower electronic states ran on each final structure, on the coarser mesh, and included magnetic ones. PBEsol and RPBE repeated the main sites as single points on r²SCAN's structures, at 300 and 300 eV. The structures were scaled by 0.996 for PBEsol and 1.013 for RPBE, which brings the pure host to that functional's own volume. There is no spin–orbit coupling, and no vibration or temperature. Neighbours are listed out to 3.53 Å, or to 1.22 times the nearest one's distance if that is more.", "known_errors": "These segregation energies haven't been checked against measurements. Wider or longer cells, or denser k-meshes, moved the energies of ten substitutional solutes in nonmagnetic elemental metals by 0.005 eV (5%) on average, and at most by 0.02. Larger cells weren't tried in compounds. A search with three times the starts and no symmetry changed one of 13 cases drawn at random, none of them an interstitial, by over 0.01 eV. That was Ni in TiN, by 0.06, which can leave its site in several directions. A metal's expansion is an estimate, corrected by the finer mesh's stress and a guessed stiffness, and can differ by 0.05 Å from its relaxed structure's.", "doubts": ["Some of these results are doubtful; see the notes after them."], "segregation_energy_on_the_site_nearest_the_fault's_middle_eV": {"r2SCAN": 0.048, "PBEsol": 0.031, "RPBE": 0.021}, "agreement": "The methods agree on the sign. They span 0.027, or 81% of their mean size.", "lowest_site_near_the_fault": {"height_ang": 3.5, "segregation_energy_eV": {"r2SCAN": -0.046, "PBEsol": -0.05, "RPBE": -0.046}}, "sites": [{"height_ang": 1.14, "segregation_energy_eV": {"r2SCAN": 0.048, "PBEsol": 0.031, "RPBE": 0.021}, "r2SCAN": {"without_the_guest": {"neighbours_ang": "9 Al at 2.891, 3 Al at 2.910", "bader_charge_e": 1.28}, "neighbours_ang": "3 Al at 2.828, 6 Al at 2.862, 3 Al at 2.903", "move_off_the_site_ang": 0.06, "bader_charge_e": -0.11, "segregation_on_the_coarser_mesh_eV": 0.058}}, {"height_ang": 3.5, "segregation_energy_eV": {"r2SCAN": -0.046, "PBEsol": -0.05, "RPBE": -0.046}, "r2SCAN": {"without_the_guest": {"neighbours_ang": "9 Al at 2.891, 3 Al at 2.919", "bader_charge_e": 1.26}, "neighbours_ang": "3 Al at 2.821, 6 Al at 2.864, 3 Al at 2.919", "move_off_the_site_ang": 0.07, "bader_charge_e": -0.22, "segregation_on_the_coarser_mesh_eV": -0.044}}, {"height_ang": 5.85, "segregation_energy_eV": {"r2SCAN": 0.053}, "r2SCAN": {"without_the_guest": {"neighbours_ang": "3 Al at 2.881, 6 Al at 2.890, 3 Al at 2.902", "bader_charge_e": 1.26}, "neighbours_ang": "3 Al at 2.849, 8 Al at 2.871, 1 Al at 2.875", "move_off_the_site_ang": 0.01, "bader_charge_e": -0.15, "segregation_on_the_coarser_mesh_eV": 0.045}}, {"height_ang": 8.22, "segregation_energy_eV": {"r2SCAN": -0.014}, "r2SCAN": {"without_the_guest": {"neighbours_ang": "12 Al at 2.891", "bader_charge_e": 1.26}, "neighbours_ang": "6 Al at 2.863, 6 Al at 2.871", "move_off_the_site_ang": 0.0, "bader_charge_e": -0.16, "segregation_on_the_coarser_mesh_eV": -0.021}}, {"height_ang": 10.58, "role": "the reference", "stands_at_eV": 0.0, "r2SCAN": {"without_the_guest": {"neighbours_ang": "12 Al at 2.891", "bader_charge_e": 1.26}, "neighbours_ang": "6 Al at 2.863, 6 Al at 2.871", "move_off_the_site_ang": 0.0, "bader_charge_e": -0.15}}], "change_in_the_fault's_energy_for_each_percent_of_those_sites_mJ_per_m2": {"about": "It's an estimate for dilute guests spread at random, with no segregation. One part sums the energies on the 6 atomic planes of Sc nearest the fault, and is uncertain by about 0.5, from the reference alone. The other is from the fault's own stress, as each per cent changes the lattice by −0.034%, taken as alike along all axes.", "r2SCAN": 1.9, "its_parts": {"from_the_sites": 0.6, "from_the_lattice": 1.3}}, "relaxation_volume_at_the_reference_from_the_cell's_pressure_r2SCAN_ang3": -7.0, "clean_fault_r2SCAN": {"energy_mJ_per_m2": 224, "expansion_along_the_normal_ang": -0.08, "volume_for_each_site_ang3": 17.03}, "perfect_crystal_r2SCAN": {"space_group": "Pm-3m (221)", "unstrained_cell_to_which_the_indices_refer": {"a_ang": 4.087, "b_ang": 4.087, "c_ang": 4.087, "alpha": 90.0, "beta": 90.0, "gamma": 90.0}, "bulk_modulus_at_fixed_shape_and_sites_GPa": 94}, "structures_r2SCAN": {"about": "The atoms are those nearest the guest, in Å from it, with z along the fault's normal.", "cell_ang": [[8.669, -5.005, 0.0], [0.0, 10.01, 0.0], [-2.89, -1.668, 23.551]], "at_a_height_of_1.14_ang": ["Nb 0.000 0.000 0.000", "Al -1.431 -0.826 2.294", "Al 1.429 -0.827 2.296", "Al -0.001 1.651 2.296", "Al -1.496 -2.440 -0.032", "Al -2.861 -0.075 -0.032", "Al 1.495 -2.441 -0.033", "Al -1.366 2.515 -0.033", "Al 2.862 -0.073 -0.032", "Al 1.368 2.515 -0.032", "Al -1.466 -0.846 -2.358", "Al 1.466 -0.847 -2.358", "Al -0.001 1.693 -2.358", "Sc 2.895 1.671 2.302", "Sc -0.002 -3.345 2.299", "Sc -2.898 1.671 2.299", "Sc 0.000 -3.358 -2.352", "Sc -2.908 1.679 -2.352", "Sc 2.908 1.679 -2.352", "Sc 0.002 0.001 -4.755", "Al 4.249 -2.452 -0.033", "Al 0.001 4.906 -0.033", "Al -4.251 -2.454 -0.034", "Al -1.363 4.103 -2.369", "Al 2.872 -3.232 -2.369", "Al 4.237 -0.872 -2.369", "Al 1.364 4.105 -2.369", "Al -1.438 0.831 4.652", "Al 0.000 -1.660 4.652", "Al 1.438 0.830 4.653"], "at_the_reference": ["Nb 0.000 0.000 0.000", "Al 1.436 0.829 -2.333", "Al 1.435 -0.831 2.332", "Al -0.002 1.658 2.332", "Al -1.441 -0.832 2.331", "Al -0.001 -1.661 -2.335", "Al -1.439 0.830 -2.335", "Al 2.870 0.000 -0.001", "Al 1.434 -2.486 0.000", "Al 1.435 2.486 -0.001", "Al -1.436 2.485 0.000", "Al -1.436 -2.487 -0.002", "Al -2.872 0.000 -0.002", "Sc 2.890 1.669 2.354", "Sc 2.893 -1.670 -2.352", "Sc 0.000 3.340 -2.352", "Sc -0.004 -3.341 2.352", "Sc -2.895 1.668 2.352", "Sc -2.894 -1.671 -2.353", "Al 1.438 0.830 4.707", "Al -1.442 -0.833 -4.707", "Al 4.326 0.840 -2.349", "Al 2.891 3.326 -2.349", "Al 2.888 -3.330 2.346", "Al -0.004 -1.664 4.709", "Al 1.440 -0.832 -4.709", "Al 1.435 -4.166 -2.350", "Al -1.440 4.166 2.346", "Al -1.443 0.829 4.709", "Al -0.001 1.663 -4.709"]}, "notes_on_the_results": {"doubts": ["The two farthest sites differ by 0.014 eV, or 26% of the largest energy near the fault, so the reference is that uncertain."]}, "run_times": ["r²SCAN relaxation of the perfect crystal, in the DFT code (4 atoms): 14 s on 8 vCPUs (AMD EPYC).", "a search of a boundary's structures on the learned potential PET-MAD (40 atoms): 38 s on 16 vCPUs (Intel Xeon).", "r²SCAN relaxation of a fault, with single points of it and of the perfect crystal, in the DFT code (40 atoms): 290 s on 16 vCPUs (AMD EPYC).", "a search of a guest's sites and forms on the learned potential PET-MAD (120 atoms): 56 s on 16 vCPUs (AMD EPYC).", "r²SCAN runs of the wide cell without a guest, in the DFT code, 2 runs (120 atoms): 66 to 127 s each on 16 vCPUs (AMD EPYC).", "r²SCAN relaxation and single point of a guest at one site, in the DFT code, 5 runs (120 atoms): 451 to 1,929 s each on 16 vCPUs (Intel Xeon).", "PBEsol search for the perfect crystal's volume, in the DFT code (4 atoms): 5 s on 8 vCPUs (AMD EPYC).", "PBEsol single points on r²SCAN's structures, in the DFT code, 3 runs (120 atoms): 183 to 249 s each on 16 vCPUs (Intel Xeon, Intel Xeon Platinum 8488C).", "RPBE search for the perfect crystal's volume, in the DFT code (4 atoms): 6 s on 8 vCPUs (AMD EPYC).", "RPBE single points on r²SCAN's structures, in the DFT code, 3 runs (120 atoms): 182 to 430 s each on 16 vCPUs (AMD EPYC, Intel Xeon, Intel Xeon 6975P-C)."]}